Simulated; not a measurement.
{"formula": "CaRh3Ge6", "space_group": "Cmcm", "property": "plasma frequency and Fermi velocity", "method": {"name": "r²SCAN", "program": "The DFT code and BoltzTraP2 26.3.1", "known_error": "In our tests on 28 metals, its plasma frequencies missed the measured ones by 13% in the median and were mostly too high, most of all in the magnets Fe and FeSn, at 1.7 and 2.6 times the measured."}, "notes": ["BoltzTraP2 interpolated the bands from 717 irreducible k-points. The sums over the Fermi surface are at 300 K, without spin–orbit coupling. The plasma frequency is Drude's, unscreened. All electrons are taken to have one mean free path λ, which isn't calculated. Correlations that make electrons heavier are left out."], "values": {"plasma_frequency_eV": 3.22, "rms_fermi_velocity_1e5_m_per_s": 4.59, "resistivity_times_mean_free_path_1e-16_ohm_m2": 25.3, "lowest_plasma_frequency_eV": 1.72, "highest_plasma_frequency_eV": 4.51, "resistivity_times_mean_free_path_along_best_axis_1e-16_ohm_m2": 13.7, "resistivity_times_mean_free_path_along_worst_axis_1e-16_ohm_m2": 73.5}, "structure": {"cell": {"a": 7.279, "b": 24.661, "c": 4.049}, "sites": [["Ca", "4c", 0, 0.0864, 0.25], ["Rh", "4c", 0, 0.5386, 0.25], ["Rh", "8g", 0.2021, 0.7093, 0.25], ["Ge", "4c", 0, 0.2519, 0.25], ["Ge", "4c", 0, 0.6325, 0.25], ["Ge", "8g", 0.184, 0.8352, 0.25], ["Ge", "8g", 0.207, 0.4513, 0.25]], "relaxed_in": "r²SCAN", "starting_structure": "a guess, made by putting other elements into a known structure and scaling its cell"}, "ground_state": {"method": "r²SCAN", "program": "dft", "energy_above_hull_meV_per_atom": 113, "magnetic_order": "none"}, "notes_on_the_results": {"notes": ["The plasma frequency is 4.51 eV along c, 2.79 along a and 1.72 along b, with a root mean square of 3.22. On their own k-mesh, these sums have 0.34 states per eV and atom at the Fermi level.", "The resistivity times λ is 13.7 × 10⁻¹⁶ Ω m² along c, 31.2 along a and 73.5 along b, with a harmonic mean of 25.3."]}, "run_times": {"this_property": ["r²SCAN single point with band energies, 7 runs (20 atoms, 120 k-points): from 29 s (bands at 49 k-points) to 93 s (bands at 320 k-points) on 16 vCPUs, summing to 6.0 min.", "BoltzTraP2, band interpolation and Boltzmann transport, 4 runs (20 atoms, 8 bands): from 2 s (49 irreducible k-points) to 4 s (717 irreducible k-points) on 4 vCPUs (AMD EPYC), summing to 11 s.", "Together these used 96 vCPU-minutes."]}}